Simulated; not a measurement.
{"material": "R-3 Te₄O₉(0001) on F-43m BN(111)B", "family": "junctions of semiconductors and insulators", "design": {"substrate": "BN F-43m", "film": "Te4O9", "fit": 1}, "method": "One abrupt interface between two stoichiometric slabs in vacuum, at 0 K, with the film strained to the substrate. Indices are on the axes of each space group's standard setting. Each crystal was relaxed beforehand in r²SCAN+rVV10 in VASP. The learned potential PET-MAD ranked its faces and endings, and with D3 chose the arrangement, and but for magnetic metals and some other magnets set the film's thinning and inner displacements and each slab's far face, which DFT holds as they are. r²SCAN+rVV10 in our DFT code (PAW, 480 eV, dipole correction) relaxed up to 6 Å on each side of the interface, and the same atoms of each slab alone, for up to three pairs of endings. The values are those of the pair with the highest work of separation less the cost of its two cuts, which is the potential's less what the bare slabs gain in DFT. Band edges are those of the unstrained bulk crystals in HSE06, plus any spin–orbit shift from r²SCAN in VASP, lined up by the atoms' potentials in each slab's middle, and followed to the interface along any field there.", "check_against_measurements": {"summary": "The valence offsets were compared with published measurements on 103 pairs, whatever face was measured, and the conduction offsets on 40, many of them derived from measured gaps. They were 0.91 and 0.93 eV off (root mean square). Half of the valence offsets were within 0.38 eV, but 19 missed by over 1 eV, and the worst by 3.9 eV. Sorted afterwards, those with a face that is said to be made neutral by a partly filled plane, or with a warning of a field, did no better than predicting no change, and those with a gap of over 6 eV were about 1.2 eV off. The work and the dipole are unchecked. About a fifth of the library was added after this comparison: most of its magnets, ordered alloys and semimetals, every crystal of over 24 atoms, and those with Pr, Nd or a noble gas.", "properties": {"valence offset": {"bar": "missed, with a mean error in a change of 0.92 eV, against a bar of 0.35 and 1.76 for predicting no change", "least_change_taken_as_resolved": "0.95 eV"}, "conduction offset": {"bar": "missed, with a mean error in a change of 0.70 eV, against a bar of 0.35 and 1.42 for predicting no change", "least_change_taken_as_resolved": "0.95 eV"}}}, "known_limit": "Our DFT code often warns that a k-mesh, which is shifted off Γ, lacks the crystal's symmetry. For 107 bulk crystals with that warning, the HSE06 gaps were within 0.1 eV of VASP's. Its effect on the slabs is untested.", "warnings": ["Only those faces of Te₄O₉ that have small cells were tried, so it may have one of lower energy.", "Nothing tests how far the two crystals would react in time, or whether this interface could be grown. Other faces, endings or oxygen contents can give very different values."], "caution": "Some of these results are doubtful; see the notes after them.", "substrate": {"formula": "BN", "space_group": "F-43m", "lattice_lengths_A": [3.611, 3.611, 3.611], "face": "(111)B", "cells_in_the_ending": 4, "outer_planes_before_relaxing": "B, N₄ at 1.6 Å, B₄ at 2.1 Å", "on_the_relaxed_bare_face": "each element's outermost atom lies at a depth of 0.0 Å for B and 0.5 Å for N", "hse06_gap_eV": 5.79, "r2scan_rvv10_gap_without_spin_orbit_coupling_eV": 4.96, "spin_orbit_coupling_included": false, "bare_ionisation_energy_eV": 6.77, "bare_electron_affinity_eV": 0.97}, "film": {"formula": "Te4O9", "space_group": "R-3", "lattice_lengths_A": [9.298, 9.298, 14.438], "face": "(0001)", "cells_in_the_ending": 1, "outer_planes_before_relaxing": "Te₃O₃, O₆ at 0.5 Å, Te at 1.1 Å, Te at 1.6 Å", "on_the_relaxed_bare_face": "each element's outermost atom lies at a depth of 0.0 Å for O and 0.2 Å for Te", "note": "The lattice lengths are the unstrained crystal's, and the bare levels the strained film's.", "hse06_gap_eV": 3.62, "r2scan_rvv10_gap_without_spin_orbit_coupling_eV": 2.86, "spin_orbit_coupling_included": true, "bare_ionisation_energy_eV": 7.3, "bare_electron_affinity_eV": 3.68}, "fit": "1 cell of Te₄O₉(0001) on 12 of BN(111)B, with [2-1-10] along [1-21], in 67.7 Å² and 320 atoms; the film is strained by −4.9% and −4.9% in the plane and +4.6% along its normal", "values": {"valence_offset_eV": -0.12, "conduction_offset_eV": -2.29, "work_of_separation_J_per_m2": 1.38, "shortest_distance_across_A": 1.31, "interface_dipole_eV": 0.42, "alignment": "between types I and II, as the two valence edges are nearly level"}, "standard_errors": {"valence_offset_eV": 0.14, "conduction_offset_eV": 0.14, "interface_dipole_eV": 0.14}, "definitions": {"valence_offset_eV": "The film's valence edge less the substrate's.", "conduction_offset_eV": "The film's conduction edge less the substrate's.", "work_of_separation_J_per_m2": "The energy to part the interface into two relaxed slabs, with the film still strained.", "shortest_distance_across_A": "The shortest distance between an atom of the substrate and one of the film.", "interface_dipole_eV": "How far joining raises the film's levels against the substrate's, from where a common vacuum level puts them.", "standard_errors": "Rough allowances for tied endings, a field in a slab, charge in r²SCAN's bands or a semimetal's gap on the k-mesh. They aren't statistical, and leave out the method's own error."}, "search": ["the learned potential PET-MAD, with D3's dispersion, relaxed 32 placings of 2 pairs of endings, and has a work of separation of 2.07 J/m² for this one", "BN(111)B is made neutral by a partly filled outer plane, and ends, before relaxing and in 4 cells of its face, in B, N₄ at 1.6 Å, B₄ at 2.1 Å", "Te₄O₉ ends, before relaxing and in one cell of its face, in Te₃O₃, O₆ at 0.5 Å, Te at 1.1 Å, Te at 1.6 Å"], "other_endings": [], "bonding": "shortest distance across 1.31 Å (O–B, the film's atom first); contacts within 1.17 times their covalent radii and 0.7 Å of both atoms' shortest: O–B 5.9 per nm² at 1.31–1.38 Å", "structure": {"cell_A": [[0.0, 8.844, 0.0], [-7.659, -4.422, 0.0], [0.0, 0.0, 51.2]], "symbols": "B B B N N N N B B B B N N N N B B B B N N N N B B B B N N N N B B B B N N N N B B B B N N N N B B B B N N N N B B B B N N N N B B B B N N N N B B B B N N N N B B B B N N N N B B B B N N N N B B B B N N N N B B B B N N N N B B B B N N N N B B B B N N N N B B B B N N N N B B B B N N N N B B B B N N N N B B B B N N N N B B B B N N N N B B B B N N N N B B B B N N N N B B B B N N N N B B B B N N N N B B B B N N N N B B B B N N N N B O O O Te Te Te O O O O O O Te Te O O O O O O Te Te Te O O O O O O Te Te Te O O O O O O Te Te O O O O O O Te Te Te O O O O O O Te Te Te O O O O O O Te Te O O O O O O Te Te Te O O O O O O Te Te Te O O O O O O Te Te O O O O O O Te Te Te O O O", "substrate_atoms": 216, "positions_from_the_learned_potential_A": [[-6.33, 2.18, 6.59], [-5.11, 0.06, 6.59], [-3.88, 2.18, 6.59], [-3.88, 0.76, 6.77], [-5.11, 2.9, 6.77], [-1.23, 0.76, 6.78], [-2.55, 2.95, 6.73], [-5.11, 2.96, 8.34], [-3.82, 0.73, 8.34], [-2.55, 2.95, 8.43], [-1.29, 0.73, 8.34], [-2.55, 1.47, 8.88], [-3.83, 3.69, 8.88], [-5.11, 1.47, 8.9], [-6.38, 3.69, 8.88], [-3.83, 3.68, 10.45], [-2.55, 1.47, 10.45], [-6.38, 3.68, 10.45], [-5.11, 1.47, 10.45], [-6.38, 2.21, 10.97], [-5.11, 0.0, 10.97], [-3.83, 2.21, 10.97], [-2.55, -0.0, 10.97], [-5.11, 0.0, 12.53], [-6.38, 2.21, 12.53], [-2.55, -0.0, 12.53], [-3.83, 2.21, 12.53], [-5.11, 2.95, 13.05], [-3.83, 0.74, 13.05], [-2.55, 2.95, 13.05], [-1.28, 0.74, 13.05], [-3.83, 0.74, 14.62], [-5.11, 2.95, 14.62], [-1.28, 0.74, 14.62], [-2.55, 2.95, 14.62], [-3.83, 3.68, 15.14], [-2.55, 1.47, 15.14], [-6.38, 3.68, 15.14], [-5.11, 1.47, 15.14], [-2.55, 1.47, 16.7], [-3.83, 3.68, 16.7], [-5.11, 1.47, 16.7], [-6.38, 3.68, 16.7], [-5.11, 0.0, 17.22], [-6.38, 2.21, 17.22], [-2.55, -0.0, 17.22], [-3.83, 2.21, 17.22], [-6.38, 2.21, 18.79], [-7.66, 4.42, 18.79], [-3.83, 2.21, 18.79], [-5.11, 4.42, 18.79], [-3.83, 0.74, 19.31], [-5.11, 2.95, 19.31], [-1.28, 0.74, 19.31], [-2.55, 2.95, 19.31], [-5.11, 2.91, 20.88], [-3.83, 0.74, 20.92], [-2.53, 2.93, 20.88], [-1.3, 0.73, 20.89], [-2.55, 1.47, 21.34], [-3.82, 3.66, 21.34], [-5.11, 1.47, 21.33], [-6.37, 3.69, 21.41], [-3.82, 3.57, 22.86], [-2.55, 1.47, 23.18], [-6.34, 3.65, 23.07], [-5.1, 1.45, 23.24], [-6.37, 2.2, 23.41], [-7.6, -4.33, 23.52], [-3.83, 2.2, 23.44], [-5.0, 4.41, 23.47], [-3.87, 4.59, 24.5], [-1.22, 2.18, 6.59], [-7.66, -4.36, 6.59], [-6.44, -2.24, 6.59], [-6.43, -3.66, 6.77], [-0.0, 2.9, 6.77], [-3.78, 5.19, 6.78], [-5.11, -1.47, 6.73], [-7.66, -1.46, 8.34], [-6.37, 5.15, 8.34], [-5.11, -1.47, 8.43], [-3.84, 5.15, 8.34], [-5.11, -2.95, 8.88], [-6.38, -0.74, 8.88], [-0.0, 1.47, 8.9], [-1.28, 3.69, 8.88], [-6.38, -0.74, 10.45], [-5.11, 5.9, 10.45], [-1.28, 3.68, 10.45], [-7.66, -2.95, 10.45], [-1.28, 2.21, 10.97], [0.0, 0.0, 10.97], [-6.38, -2.21, 10.97], [-5.11, 4.42, 10.97], [0.0, 0.0, 12.53], [-1.28, 2.21, 12.53], [-5.11, 4.42, 12.53], [-6.38, -2.21, 12.53], [-7.66, -1.47, 13.05], [-6.38, 5.16, 13.05], [-5.11, -1.47, 13.05], [-3.83, 5.16, 13.05], [-6.38, 5.16, 14.62], [-7.66, -1.47, 14.62], [-3.83, 5.16, 14.62], [-5.11, -1.47, 14.62], [-6.38, -0.74, 15.14], [-5.11, 5.9, 15.14], [-1.28, 3.68, 15.14], [-7.66, -2.95, 15.14], [-5.11, -2.95, 16.7], [-6.38, -0.74, 16.7], [-7.66, -2.95, 16.7], [-1.28, 3.68, 16.7], [0.0, 0.0, 17.22], [-1.28, 2.21, 17.22], [-5.11, 4.42, 17.22], [-6.38, -2.21, 17.22], [-1.28, 2.21, 18.79], [-2.55, 4.42, 18.79], [-6.38, -2.21, 18.79], [-0.0, 4.42, 18.79], [-6.38, 5.16, 19.31], [-7.66, -1.47, 19.31], [-3.83, 5.16, 19.31], [-5.11, -1.47, 19.31], [-0.0, 2.98, 20.89], [-6.38, 5.16, 20.88], [-5.1, -1.45, 20.91], [-3.82, 5.16, 20.88], [-5.1, 5.9, 21.39], [-6.38, -0.75, 21.4], [-0.01, 1.48, 21.33], [-1.29, 3.69, 21.38], [-6.39, -0.72, 23.21], [-5.07, 5.91, 22.97], [-1.27, 3.67, 23.23], [-0.08, 1.53, 22.84], [-1.27, 2.21, 23.44], [-2.67, 4.42, 23.54], [-6.42, -2.3, 23.49], [-0.0, 4.42, 23.47], [-6.99, -3.33, 24.51], [-3.78, 6.6, 6.59], [-2.55, 4.48, 6.59], [-1.33, 6.6, 6.59], [-1.32, 5.19, 6.77], [-2.55, 7.32, 6.77], [-6.34, 0.76, 6.78], [-7.66, 2.95, 6.73], [-2.55, -1.46, 8.34], [-1.27, 5.15, 8.34], [-0.0, 7.37, 8.43], [-6.39, 0.73, 8.34], [-0.0, 5.9, 8.88], [-1.28, -0.74, 8.88], [-2.55, 5.9, 8.9], [-3.83, -0.74, 8.88], [-1.28, 8.11, 10.45], [-7.66, 1.47, 10.45], [-3.83, -0.74, 10.45], [-2.55, 5.9, 10.45], [-3.83, 6.63, 10.97], [-2.55, 4.42, 10.97], [-1.28, 6.63, 10.97], [-7.66, -0.0, 10.97], [-2.55, 4.42, 12.53], [-3.83, 6.63, 12.53], [-0.0, 4.42, 12.53], [-1.28, 6.63, 12.53], [-2.55, 7.37, 13.05], [-1.28, 5.16, 13.05], [0.0, 7.37, 13.05], [-6.38, 0.74, 13.05], [-1.28, 5.16, 14.62], [-2.55, 7.37, 14.62], [-6.38, 0.74, 14.62], [0.0, 7.37, 14.62], [-1.28, 8.11, 15.14], [-7.66, 1.47, 15.14], [-3.83, -0.74, 15.14], [-2.55, 5.9, 15.14], [0.0, 5.9, 16.7], [-1.28, 8.11, 16.7], [-2.55, 5.9, 16.7], [-3.83, -0.74, 16.7], [-2.55, 4.42, 17.22], [-3.83, 6.63, 17.22], [-0.0, 4.42, 17.22], [-1.28, 6.63, 17.22], [-3.83, 6.63, 18.79], [-5.11, 0.0, 18.79], [-1.28, 6.63, 18.79], [-2.55, 0.0, 18.79], [-1.28, 5.16, 19.31], [-2.55, 7.37, 19.31], [-6.38, 0.74, 19.31], [0.0, 7.37, 19.31], [-2.56, -1.46, 20.93], [-1.28, 5.15, 20.91], [-7.66, 2.95, 20.92], [-6.36, 0.72, 20.92], [-0.01, 5.9, 21.41], [-1.26, 8.11, 21.44], [-2.55, 5.9, 21.42], [-3.83, -0.73, 21.36], [-1.3, -0.68, 23.16], [-7.61, 1.44, 23.04], [-3.84, -0.72, 23.23], [-2.6, 5.92, 23.04], [-3.86, -2.21, 23.47], [-5.12, -0.01, 23.52], [-1.3, 6.64, 23.59], [-2.55, 0.01, 23.5], [-0.99, 6.47, 25.04], [-1.4, 3.55, 44.61], [-3.9, 3.16, 44.61], [-2.99, 5.53, 44.61], [-3.26, -1.42, 44.4], [-7.27, -1.57, 44.4], [-5.4, 1.98, 44.4], [-6.46, 3.57, 44.24], [-1.35, 7.54, 44.24], [-0.47, 1.13, 44.24], [-7.04, 0.78, 43.81], [-3.49, 0.6, 43.81], [-5.41, -2.39, 43.81], [-2.76, 4.08, 43.41], [-0.21, 8.51, 43.02], [-3.45, -1.57, 42.47], [-7.31, -1.33, 42.47], [-5.18, 1.89, 42.47], [-4.18, 4.55, 42.18], [-1.65, 5.08, 42.18], [-2.45, 2.62, 42.18], [-7.41, 0.68, 41.91], [-3.39, 0.97, 41.91], [-5.14, -2.66, 41.91], [-1.55, 0.25, 41.81], [-6.68, 4.96, 41.81], [-0.05, 7.05, 41.81], [-3.98, -0.94, 39.55], [-6.51, -1.2, 39.54], [-5.47, 1.12, 39.54], [-5.78, 3.06, 39.41], [-2.14, 7.21, 39.41], [-0.37, 1.98, 39.4], [-1.36, 3.59, 39.18], [-3.9, 3.12, 39.18], [-3.03, 5.54, 39.18], [-2.02, 0.85, 38.83], [-5.93, 5.06, 38.83], [-0.33, 6.34, 38.82], [-5.32, -0.34, 38.36], [-2.76, 4.08, 37.97], [-6.06, 2.89, 37.51], [-2.14, 7.53, 37.51], [-0.09, 1.83, 37.5], [-6.71, 0.16, 37.14], [-4.18, 0.62, 37.15], [-5.05, -1.8, 37.15], [-2.29, 0.69, 36.93], [-5.94, 5.38, 36.93], [-0.05, 6.19, 36.92], [-4.1, 4.69, 36.79], [-1.57, 4.94, 36.78], [-2.62, 2.62, 36.78], [-6.53, 3.48, 34.51], [-1.4, 7.65, 34.51], [-0.36, 1.12, 34.51], [-0.68, 3.06, 34.37], [-4.69, 2.79, 34.37], [-2.92, 6.4, 34.37], [-3.91, -0.83, 34.14], [-6.45, -1.3, 34.15], [-5.58, 1.12, 34.15], [-4.58, 5.27, 33.79], [-0.82, 5.06, 33.79], [-2.89, 1.92, 33.78], [-0.21, 8.51, 33.32], [-5.31, -0.34, 32.93], [-0.96, 2.89, 32.48], [-4.69, 3.11, 32.48], [-2.64, 6.25, 32.47], [-1.61, 0.16, 32.11], [-6.73, -3.8, 32.11], [-7.6, 2.62, 32.11], [-4.85, 5.11, 31.89], [-0.83, 5.38, 31.89], [-2.61, 1.76, 31.89], [-6.66, 0.27, 31.75], [-4.12, 0.52, 31.75], [-5.17, -1.8, 31.75], [-1.07, 3.81, 29.34], [-3.69, 3.2, 29.39], [-2.86, 5.69, 29.73], [-3.28, -1.34, 29.14], [-7.01, -1.51, 28.97], [-5.41, 2.2, 29.09], [-6.39, 3.77, 29.46], [-1.42, 7.9, 29.22], [-0.49, 1.4, 28.89], [-7.33, 1.54, 28.13], [-3.79, 0.52, 28.19], [-5.5, -2.81, 28.08], [-2.58, 4.29, 28.26], [-0.15, 8.58, 27.9], [-3.21, 6.92, 27.3], [-6.99, -0.93, 27.15], [-5.16, 2.45, 27.17], [-3.98, 4.91, 25.8], [-1.17, 5.31, 25.76], [-2.25, 2.72, 26.96], [-6.88, 1.07, 26.34], [-3.2, 1.21, 26.46], [-4.98, -2.29, 26.31], [-1.6, 0.19, 26.58], [-6.65, -3.41, 25.78], [-7.65, 2.81, 25.61]], "relaxed_positions_A": [[-6.33, 2.18, 6.59], [-5.11, 0.06, 6.59], [-3.88, 2.18, 6.59], [-3.88, 0.76, 6.77], [-5.11, 2.9, 6.77], [-1.23, 0.76, 6.78], [-2.55, 2.95, 6.73], [-5.11, 2.96, 8.34], [-3.82, 0.73, 8.34], [-2.55, 2.95, 8.43], [-1.29, 0.73, 8.34], [-2.55, 1.47, 8.88], [-3.83, 3.69, 8.88], [-5.11, 1.47, 8.9], [-6.38, 3.69, 8.88], [-3.83, 3.68, 10.45], [-2.55, 1.47, 10.45], [-6.38, 3.68, 10.45], [-5.11, 1.47, 10.45], [-6.38, 2.21, 10.97], [-5.11, 0.0, 10.97], [-3.83, 2.21, 10.97], [-2.55, 0.0, 10.97], [-5.11, 0.0, 12.53], [-6.38, 2.21, 12.53], [-2.55, 0.0, 12.53], [-3.83, 2.21, 12.53], [-5.11, 2.95, 13.05], [-3.83, 0.74, 13.05], [-2.55, 2.95, 13.05], [-1.28, 0.74, 13.05], [-3.83, 0.74, 14.62], [-5.11, 2.95, 14.62], [-1.28, 0.74, 14.62], [-2.55, 2.95, 14.62], [-3.83, 3.68, 15.14], [-2.55, 1.47, 15.14], [-6.38, 3.68, 15.14], [-5.11, 1.47, 15.14], [-2.55, 1.47, 16.7], [-3.83, 3.68, 16.7], [-5.11, 1.47, 16.7], [-6.38, 3.68, 16.7], [-5.11, 0.0, 17.22], [-6.38, 2.21, 17.22], [-2.55, 0.0, 17.22], [-3.83, 2.21, 17.22], [-6.38, 2.21, 18.79], [-7.66, 4.42, 18.79], [-3.83, 2.21, 18.79], [-5.11, 4.42, 18.79], [-3.83, 0.74, 19.31], [-5.11, 2.95, 19.31], [-1.28, 0.74, 19.31], [-2.55, 2.95, 19.31], [-5.11, 2.95, 20.88], [-3.82, 0.72, 20.92], [-2.54, 2.94, 20.89], [-1.29, 0.73, 20.88], [-2.56, 1.47, 21.35], [-3.82, 3.67, 21.35], [-5.12, 1.47, 21.35], [-6.37, 3.7, 21.4], [-3.82, 3.59, 22.87], [-2.57, 1.47, 23.15], [-6.34, 3.67, 23.05], [-5.1, 1.44, 23.19], [-6.38, 2.2, 23.37], [-7.6, -4.32, 23.51], [-3.84, 2.19, 23.42], [-5.0, 4.41, 23.48], [-3.89, 4.63, 24.53], [-1.22, 2.18, 6.59], [-7.66, -4.36, 6.59], [-6.44, -2.24, 6.59], [-6.43, -3.66, 6.77], [0.0, 2.9, 6.77], [-3.78, 5.19, 6.78], [-5.11, -1.47, 6.73], [-7.66, -1.46, 8.34], [-6.37, 5.15, 8.34], [-5.11, -1.47, 8.43], [-3.84, 5.15, 8.34], [-5.11, -2.95, 8.88], [-6.38, -0.74, 8.88], [-0.0, 1.47, 8.9], [-1.28, 3.69, 8.88], [-6.38, -0.74, 10.45], [-5.11, 5.9, 10.45], [-1.28, 3.68, 10.45], [-7.66, -2.95, 10.45], [-1.28, 2.21, 10.97], [0.0, 0.0, 10.97], [-6.38, -2.21, 10.97], [-5.11, 4.42, 10.97], [0.0, 0.0, 12.53], [-1.28, 2.21, 12.53], [-5.11, 4.42, 12.53], [-6.38, -2.21, 12.53], [-7.66, -1.47, 13.05], [-6.38, 5.16, 13.05], [-5.11, -1.47, 13.05], [-3.83, 5.16, 13.05], [-6.38, 5.16, 14.62], [-7.66, -1.47, 14.62], [-3.83, 5.16, 14.62], [-5.11, -1.47, 14.62], [-6.38, -0.74, 15.14], [-5.11, 5.9, 15.14], [-1.28, 3.68, 15.14], [-7.66, -2.95, 15.14], [-5.11, -2.95, 16.7], [-6.38, -0.74, 16.7], [-7.66, -2.95, 16.7], [-1.28, 3.68, 16.7], [0.0, 0.0, 17.22], [-1.28, 2.21, 17.22], [-5.11, 4.42, 17.22], [-6.38, -2.21, 17.22], [-1.28, 2.21, 18.79], [-2.55, 4.42, 18.79], [-6.38, -2.21, 18.79], [0.0, 4.42, 18.79], [-6.38, 5.16, 19.31], [-7.66, -1.47, 19.31], [-3.83, 5.16, 19.31], [-5.11, -1.47, 19.31], [-0.01, 2.96, 20.89], [-6.38, 5.17, 20.87], [-5.11, -1.47, 20.9], [-3.82, 5.16, 20.88], [-5.11, 5.89, 21.38], [-6.39, -0.75, 21.4], [-0.02, 1.48, 21.34], [-1.28, 3.69, 21.33], [-6.41, -0.75, 23.14], [-5.08, 5.9, 22.95], [-1.32, 3.67, 23.38], [-0.07, 1.53, 22.84], [-1.3, 2.21, 23.43], [-2.67, 4.42, 23.58], [-6.43, -2.31, 23.49], [-0.03, 4.41, 23.42], [-6.96, -3.35, 24.52], [-3.78, 6.6, 6.59], [-2.55, 4.48, 6.59], [-1.33, 6.6, 6.59], [-1.32, 5.19, 6.77], [-2.55, 7.32, 6.77], [-6.34, 0.76, 6.78], [-7.66, 2.95, 6.73], [-2.55, -1.46, 8.34], [-1.27, 5.15, 8.34], [-0.0, 7.37, 8.43], [-6.39, 0.73, 8.34], [-0.0, 5.9, 8.88], [-1.28, -0.74, 8.88], [-2.55, 5.9, 8.9], [-3.83, -0.74, 8.88], [-1.28, 8.11, 10.45], [-7.66, 1.47, 10.45], [-3.83, -0.74, 10.45], [-2.55, 5.9, 10.45], [-3.83, 6.63, 10.97], [-2.55, 4.42, 10.97], [-1.28, 6.63, 10.97], [-7.66, 0.0, 10.97], [-2.55, 4.42, 12.53], [-3.83, 6.63, 12.53], [0.0, 4.42, 12.53], [-1.28, 6.63, 12.53], [-2.55, 7.37, 13.05], [-1.28, 5.16, 13.05], [0.0, 7.37, 13.05], [-6.38, 0.74, 13.05], [-1.28, 5.16, 14.62], [-2.55, 7.37, 14.62], [-6.38, 0.74, 14.62], [0.0, 7.37, 14.62], [-1.28, 8.11, 15.14], [-7.66, 1.47, 15.14], [-3.83, -0.74, 15.14], [-2.55, 5.9, 15.14], [0.0, 5.9, 16.7], [-1.28, 8.11, 16.7], [-2.55, 5.9, 16.7], [-3.83, -0.74, 16.7], [-2.55, 4.42, 17.22], [-3.83, 6.63, 17.22], [0.0, 4.42, 17.22], [-1.28, 6.63, 17.22], [-3.83, 6.63, 18.79], [-5.11, 0.0, 18.79], [-1.28, 6.63, 18.79], [-2.55, 0.0, 18.79], [-1.28, 5.16, 19.31], [-2.55, 7.37, 19.31], [-6.38, 0.74, 19.31], [0.0, 7.37, 19.31], [-2.54, -1.47, 20.92], [-1.28, 5.16, 20.9], [-7.65, 2.96, 20.9], [-6.39, 0.72, 20.9], [-0.01, 5.9, 21.38], [-1.25, 8.11, 21.43], [-2.54, 5.89, 21.42], [-3.83, -0.74, 21.37], [-1.28, -0.69, 23.11], [-7.64, 1.45, 22.98], [-3.84, -0.75, 23.2], [-2.6, 5.92, 23.04], [-3.86, -2.22, 23.49], [-5.13, -0.03, 23.48], [-1.28, 6.64, 23.57], [-2.56, -0.0, 23.46], [-0.91, 6.44, 25.01], [-1.35, 3.57, 44.67], [-3.85, 3.18, 44.67], [-2.94, 5.55, 44.68], [-3.21, -1.4, 44.46], [-7.23, -1.55, 44.46], [-5.35, 2.0, 44.46], [-6.41, 3.59, 44.3], [-1.3, 7.56, 44.3], [-0.42, 1.15, 44.3], [-6.99, 0.8, 43.87], [-3.44, 0.62, 43.87], [-5.36, -2.37, 43.87], [-2.71, 4.1, 43.47], [-0.16, 8.53, 43.08], [-3.4, -1.55, 42.53], [-7.26, -1.32, 42.54], [-5.13, 1.91, 42.53], [-4.13, 4.57, 42.24], [-1.6, 5.1, 42.25], [-2.4, 2.64, 42.25], [-7.36, 0.7, 41.97], [-3.34, 0.99, 41.97], [-5.09, -2.64, 41.97], [-1.51, 0.27, 41.87], [-6.63, 4.98, 41.87], [0.0, 7.07, 41.87], [-3.93, -0.92, 39.61], [-6.46, -1.18, 39.61], [-5.42, 1.14, 39.61], [-5.73, 3.08, 39.47], [-2.09, 7.23, 39.47], [-0.32, 2.0, 39.47], [-1.31, 3.61, 39.24], [-3.85, 3.14, 39.25], [-2.98, 5.56, 39.25], [-1.98, 0.87, 38.89], [-5.88, 5.08, 38.89], [-0.28, 6.36, 38.88], [-5.27, -0.32, 38.42], [-2.71, 4.1, 38.03], [-6.01, 2.91, 37.57], [-2.09, 7.55, 37.57], [-0.04, 1.85, 37.57], [-6.67, 0.18, 37.21], [-4.13, 0.64, 37.21], [-5.0, -1.78, 37.21], [-2.24, 0.71, 36.99], [-5.89, 5.4, 36.99], [-0.0, 6.21, 36.98], [-4.06, 4.71, 36.85], [-1.52, 4.96, 36.84], [-2.57, 2.64, 36.85], [-6.48, 3.5, 34.57], [-1.36, 7.67, 34.57], [-0.32, 1.14, 34.57], [-0.63, 3.08, 34.44], [-4.64, 2.81, 34.44], [-2.87, 6.42, 34.43], [-3.86, -0.81, 34.21], [-6.4, -1.28, 34.21], [-5.54, 1.14, 34.21], [-4.53, 5.29, 33.86], [-0.78, 5.08, 33.85], [-2.84, 1.94, 33.85], [-0.16, 8.52, 33.39], [-5.27, -0.32, 33.0], [-0.91, 2.91, 32.54], [-4.64, 3.13, 32.54], [-2.59, 6.27, 32.53], [-1.56, 0.18, 32.17], [-6.69, -3.78, 32.18], [-7.55, 2.64, 32.17], [-4.8, 5.13, 31.96], [-0.79, 5.4, 31.95], [-2.56, 1.78, 31.95], [-6.61, 0.29, 31.81], [-4.07, 0.54, 31.81], [-5.12, -1.78, 31.81], [-1.05, 3.72, 29.44], [-3.7, 3.22, 29.36], [-2.81, 5.67, 29.75], [-3.27, -1.38, 29.19], [-7.0, -1.58, 29.06], [-5.35, 2.19, 29.14], [-6.39, 3.71, 29.53], [-1.43, 7.89, 29.26], [-0.47, 1.34, 28.9], [-7.4, 1.53, 28.16], [-3.75, 0.51, 28.17], [-5.49, -2.89, 28.13], [-2.5, 4.28, 28.31], [-0.11, 8.51, 28.0], [-3.22, 6.89, 27.36], [-6.91, -0.93, 27.28], [-5.23, 2.41, 27.22], [-4.0, 4.9, 25.83], [-1.1, 5.29, 25.73], [-2.25, 2.69, 26.98], [-6.82, 1.08, 26.43], [-3.1, 1.13, 26.47], [-5.0, -2.32, 26.39], [-1.55, 0.11, 26.58], [-6.66, -3.41, 25.79], [-7.53, 2.76, 25.55]], "largest_force_eV_per_A": 0.175}, "notes_on_the_results": {"warnings": ["The slab of BN carries a field, by which its levels are put 0.91 eV higher at the interface than in its middle. The values are less sure for that.", "Alone, the slab of BN has states deep in its gap, as a face that isn't fully reconstructed does. Its bare levels, the dipole and the work may therefore be far from a real surface's, and so may the line-up where the crystals hardly bond.", "The joined cell has next to no gap in r²SCAN, so the offsets depend on how the states there are filled.", "The joined cell has rearranged, moving an atom of B in BN by 2.5 Å and an atom of O in Te₄O₉ by 1.5 Å, and another search could end elsewhere.", "The crystals have begun to react or mix, and the values include that. These atoms have lost at least half of their shortest bonds to their own crystal, and are bonded to the other: 4 O of Te₄O₉ (from Te to B).", "Alone, the slab of BN has rearranged, moving an atom of B by 1.8 Å. Its bare levels are that slab's, and the work is measured against it."]}, "run_times": ["structure search with the learned potential PET-MAD and D3 (320 atoms): 1,933 s on 16 vCPUs (AMD EPYC).", "r²SCAN+rVV10 potentials and edges of a bulk crystal in our DFT code, 2 runs (2 to 26 atoms): 5 to 13 s each on 16 vCPUs (AMD EPYC).", "HSE06 band edges of a bulk crystal in our DFT code (2 atoms): 6 s on 16 vCPUs (AMD EPYC).", "HSE06 band edges of a bulk crystal in our DFT code (26 atoms): 14 s on 60 vCPUs (Intel Xeon).", "r²SCAN+rVV10 relaxation of a slab in our DFT code, 3 runs (104 to 320 atoms): 183 to 3,030 s each on 16 vCPUs (AMD EPYC, Intel Xeon).", "r²SCAN+rVV10 single point of a slab in our DFT code, 3 runs (104 to 320 atoms): 80 to 1,137 s each on 16 vCPUs (AMD EPYC, Intel Xeon)."]}